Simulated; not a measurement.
{"property": "how strain changes a point defect's energies", "host": "orthorhombic Si2N2O", "formula": "Si2N2O", "defect": "C on a site of N paired with an interstitial H", "symbol": "C_N–H_i", "method": "Plane-wave PAW DFT in our DFT code, in a supercell of 160 sites with one k-point away from Γ, Gaussian smearing of 0.01 eV and no symmetry, at 0 K and without vibrations, dispersion or spin–orbit coupling. Each charge starts from its own lowest site, structure and spin, which a search of many sites, rebonded shapes and random moves had found in r²SCAN and HSE06, without strain and with an older build. HSE06 relaxed the atoms to 0.005 eV/Å without strain, and to 0.01 at each strain of the series. DD-r²SCAN and r²SCAN each moved the atoms again, without strain. Each method has its own lattice and elastic constants, and its cutoff's middle is 510 eV in HSE06, 570 eV in DD-r²SCAN and 570 eV in r²SCAN. DD-r²SCAN is a dielectric-dependent global hybrid on r²SCAN, whose 31.1% of exact exchange is the inverse of r²SCAN's optical permittivity. Each relaxed cell was searched for lower electronic states. A strained one starts from the unstrained structure and magnetic order, so another form may come lower under strain. Dipoles come from the stress less the perfect supercell's, averaged over the defect's own symmetry.", "known_error": "Against measurements, and as a share of their mean size, HSE06 missed the volumes of 12 dopants in Si, Ge, GaAs and diamond by 20% on average, the pressure shifts of 16 levels in Si, Ge, GaAs and InP by 19%, and the traceless dipoles of 6 defects in Si and diamond by 26%, with every clear sign right. Most of those levels' shifts are largely the band's own. No other host was checked, and so no oxide or nitride.", "definitions": "Strain and stress are positive in tension. The conventional cell's a lies along x and its b in the plane of x and y, and tensors are listed as xx, yy, zz, yz, xz and xy. The elastic dipole is minus the formation energy's slope in the strain, with the atoms' chemical potentials fixed. The relaxation volume is that energy's slope in the pressure, where 1 Å³ is 6.24 meV/GPa. It's the crystal's change of volume at a fixed number of sites. An atom's listed neighbours are only its nearest, and may leave out bonds that are over about a tenth longer. Under biaxial strain the crystal is a film on the named plane with a free face, and under uniaxial stress a bar along the named direction with free sides, both by linear elasticity. The values hold only for the printed form and its copies under the host's symmetry. Any form on an unlike site or along an unlike bond wasn't strained, though it can lie close in energy and have slopes of the other sign.", "notes": ["By the search it can also take the charge -2, at which it wasn't strained."], "host_crystal": {"space_group": "Cmc2_1", "a_b_c_Å": {"HSE06": [8.887, 5.506, 4.857], "DD-r²SCAN": [8.832, 5.474, 4.829], "r²SCAN": [8.885, 5.501, 4.856]}, "volume_per_atom_Å3": {"HSE06": 11.88, "DD-r²SCAN": 11.67, "r²SCAN": 11.87}, "bulk_modulus_GPa": {"HSE06": 143, "DD-r²SCAN": 147, "r²SCAN": 134}, "elastic_constants_in_HSE06_GPa": {"C11": 337, "C12": 91, "C13": 59, "C22": 260, "C23": 39, "C33": 337, "C44": 143, "C55": 64, "C66": 80}, "band_gap_eV": {"HSE06": 6.59, "DD-r²SCAN": 8.2, "r²SCAN": 5.63}, "gap_under_pressure_meV_per_GPa": {"HSE06": 57.8, "DD-r²SCAN": 63.2, "r²SCAN": 66.4}}, "states": [{"charge": 0, "net_spin_μB": 0, "structure_in_HSE06": {"point_group_within_0.1_Å": "1", "in_words": "One H lies between the sites, with 1 C at 1.10 Å. One C has 1 H at 1.10 Å and 3 Si at 1.82 to 1.83 Å, and lies 0.28 Å from a site of N, which in the perfect crystal has 3 neighbours at a mean 1.72 Å.", "nearest_atoms_Å": ["H 0.47 -0.25 0.16", "C -0.47 0.25 -0.16", "Si -0.30 0.18 -1.97", "Si -0.28 1.91 0.57", "Si -1.66 -0.94 0.56"]}, "Bader_charges_and_volumes_in_HSE06": "H +0.06 e and 5.3 Å³; C -2.27 e and 15.7 Å³; the perfect host's N -2.39 e and 17.4 Å³; the perfect host's O -1.69 e and 17.7 Å³; the perfect host's Si +3.24 e and 3.0 Å³", "elastic_dipole_eV": {"HSE06": [1.2, 1.6, 4.0, -0.2, -0.8, 1.3], "DD-r²SCAN": [1.2, 1.5, 4.1, -0.2, -0.8, 1.4], "r²SCAN": [1.0, 1.3, 4.0, -0.1, -0.8, 1.3]}, "relaxation_volume_Å3": {"HSE06": 2.6, "DD-r²SCAN": 2.5, "r²SCAN": 2.5}, "slopes_of_the_formation_energy": {"meV_per_%_of_biaxial_strain": {"(0 0 1)": {"HSE06": -17, "DD-r²SCAN": -16, "r²SCAN": -13}}, "meV_per_%_of_strain_under_uniaxial_stress": {"[1 0 0]": {"HSE06": -2, "DD-r²SCAN": -2, "r²SCAN": -1}}}}], "agreement_of_the_methods": "Each of the defect's volumes and slopes has 3 methods. Of the 2 that aren't close to zero, they agree on every sign, and their range is a median 14% of the largest size. With r²SCAN in VASP at 600 eV, on the same lattice, elastic constants and k-points, the relaxation volume of the charge 0 is 2.5 Å³ against 2.5, which differs by 0% of the host's volume per atom. Its dipole's components change by up to 0.1 eV and its principal values by 0.1, of at most 4.3.", "series_in_HSE06": {"hydrostatic_pressure": {"volume_change_%": [-1.5, 0.0, 1.5], "pressure_GPa": [2.08, 0.0, -2.21], "band_gap_eV": [6.716, 6.587, 6.467], "charge_0": {"change_in_formation_energy_meV": [32, 0, -39], "mean_distance_from_H_to_its_1_nearest_C_Å": [1.101, 1.102, 1.102], "mean_distance_from_C_to_its_1_nearest_H_Å": [1.101, 1.102, 1.102]}}, "biaxial_strain_on_(0 0 1)": {"strain_%": [-2.0, -1.0, 0.0, 1.0, 2.0], "stress_GPa": [-6.86, -3.59, 0.0, 3.87, 7.85], "volume_change_per_unit_strain": 1.71, "band_gap_eV": [6.892, 6.735, 6.587, 6.447, 6.306], "charge_0": {"change_in_formation_energy_meV": [4, 9, 0, -27, -73], "mean_distance_from_H_to_its_1_nearest_C_Å": [1.1, 1.101, 1.102, 1.103, 1.103], "mean_distance_from_C_to_its_1_nearest_H_Å": [1.1, 1.101, 1.102, 1.103, 1.103]}}, "uniaxial_stress_along_[1 0 0]": {"strain_%": [-1.0, 0.0, 1.0], "stress_GPa": [-2.97, 0.0, 3.0], "volume_change_per_unit_strain": 0.53, "band_gap_eV": [6.659, 6.587, 6.501], "charge_0": {"change_in_formation_energy_meV": [0, 0, -4], "mean_distance_from_H_to_its_1_nearest_C_Å": [1.101, 1.102, 1.102], "mean_distance_from_C_to_its_1_nearest_H_Å": [1.101, 1.102, 1.102]}}}, "run_times": ["HSE06 relaxation and search for lower states of the perfect supercell, in our DFT code (160 atoms): 24 s on one H200.", "HSE06 relaxation and search for lower states, in our DFT code (161 atoms): 26 s on one H100.", "HSE06 relaxations and searches for lower states under strain of the perfect supercell, in our DFT code, 3 runs (160 atoms): 44 to 80 s each on one H200.", "HSE06 relaxations and searches for lower states under strain, in our DFT code (161 atoms): 145 s on one H100.", "DD-r²SCAN relaxation and search for lower states of the perfect supercell, in our DFT code (160 atoms): 47 s on one H200.", "DD-r²SCAN relaxation and search for lower states, in our DFT code (161 atoms): 36 s on one H100.", "r²SCAN relaxation and search for lower states of the perfect supercell, in our DFT code (160 atoms): 101 s on 8 vCPUs (AMD EPYC).", "r²SCAN relaxation and search for lower states, in our DFT code (161 atoms): 161 s on 8 vCPUs (AMD EPYC 9755)."]}